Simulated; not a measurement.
{"material": "C2/m Nb₂Se(100) on Pnma SrSnO₃(001)", "family": "metals on semiconductors and insulators", "design": {"substrate": "SrSnO3", "film": "Nb2Se", "fit": 1}, "method": "One abrupt interface between two stoichiometric slabs in vacuum, at 0 K, with the film strained to the substrate. Indices are on the axes of each space group's standard setting. Each crystal was relaxed beforehand in r²SCAN+rVV10 in VASP. The learned potential PET-MAD ranked its faces and endings, and with D3 chose the arrangement, and but for magnetic metals and some other magnets set the film's thinning and inner displacements and each slab's far face, which DFT holds as they are. r²SCAN+rVV10 in our DFT code (PAW, 480 eV, dipole correction) relaxed up to 6 Å on each side of the interface, and the same atoms of each slab alone, for up to three pairs of endings. The values are those of the pair with the highest work of separation less the cost of its two cuts, which is the potential's less what the bare slabs gain in DFT. Band edges are those of the unstrained bulk crystals in HSE06, plus any spin–orbit shift from r²SCAN in VASP, lined up by the atoms' potentials in each slab's middle, and followed to the interface along any field there.", "check_against_measurements": {"summary": "The barriers were compared with published measurements on 249 pairs, whatever face was measured and with a pair's two barriers related by its measured gap, and were 0.45 eV off for electrons and 0.53 for holes (root mean square), with the largest misses on wide gaps. Their differences between two substrates under one metal beat predicting none, though for electrons only narrowly without the gaps of over 5 eV, but those between two metals on one substrate didn't: they were 0.44 eV off against 0.38, though 70% of those measured at 0.2 eV or more had the right sign. The works were compared with those of 62 pairs, mostly from liquid drops on ceramics or glass and then raised by 28% (the median by which the solid metals' calculated surface energies exceed their liquids' measured surface tensions), and were 0.76 J/m² too high on average, most of all on nitrides, SiC and diamond, and their differences were worse than predicting none (1.04 against 0.54 J/m²). The dipole is unchecked. Where two metals' barriers were calculated to differ by 0.65 eV or more, the measured difference was typically a third of that, so a ranking of metals is the calculation's, and may not hold in real contacts. The 25 electron barriers that were calculated at 0.6 eV or less, with 1.5 eV or more for holes, were 0.5 eV too low on average. About a fifth of the library was added after this comparison: most of its magnets, ordered alloys and semimetals, every crystal of over 24 atoms, and those with Pr, Nd or a noble gas. Eleven electron barriers with those metals, seven of them Cr's, were then 0.77 eV off, or 0.43 without Cr on BN, which was 2.2 eV too low. Three more were stopped unfinished.", "properties": {"electron barrier": {"bar": "missed, with an error in a change of substrate of 0.63 eV, against a bar of 0.40 and 1.31 for predicting no change", "least_change_taken_as_resolved": "0.65 eV"}, "hole barrier": {"bar": "missed, with an error in a change of substrate of 0.80 eV, against a bar of 0.40 and 1.71 for predicting no change", "least_change_taken_as_resolved": "0.8 eV"}}, "failed": {"a barrier's change between two metals on one substrate": "an error of 0.44 eV, against a bar of 0.40 and 0.38 for predicting no change", "work of separation": "an error in a change of 1.04 J/m², against a bar of 0.45 and 0.54 for predicting no change"}}, "known_limit": "Against measurements of liquid metals on crystals with a gap, this method's works of separation did worse than predicting no change. They are those of ideal, clean faces, and can be many times the measured ones, above all on diamond, SiC and nitrides.", "warnings": ["Nothing tests how far the two crystals would react in time, or whether this interface could be grown. Other faces, endings or oxygen contents can give very different values."], "caution": "Some of these results are doubtful; see the notes after them.", "substrate": {"formula": "SrSnO3", "space_group": "Pnma", "lattice_lengths_A": [5.719, 8.081, 5.718], "face": "(001)", "cells_in_the_ending": 1, "outer_planes_before_relaxing": "O, O at 0.4 Å, O at 1.2 Å, Sr₂Sn₂ at 1.6 Å (the cut goes through a plane of O₂, and leaves it partly filled, with O)", "on_the_relaxed_bare_face": "each element's outermost atom lies at a depth of 0.0 Å for O, 0.9 Å for Sr and 1.2 Å for Sn", "hse06_gap_eV": 3.57, "r2scan_rvv10_gap_without_spin_orbit_coupling_eV": 2.65, "spin_orbit_coupling_included": true, "bare_ionisation_energy_eV": 7.94, "bare_electron_affinity_eV": 4.37}, "film": {"formula": "Nb2Se", "space_group": "C2/m", "lattice_lengths_A": [13.995, 3.426, 9.312], "face": "(100)", "cells_in_the_ending": 1, "outer_planes_before_relaxing": "Nb₂Se, Se at 0.9 Å, Nb at 2.0 Å, Nb₂ at 2.4 Å", "on_the_relaxed_bare_face": "each element's outermost atom lies at a depth of 0.0 Å for Se and 0.2 Å for Nb", "note": "The lattice lengths are the unstrained crystal's, and the bare levels the strained film's.", "bare_work_function_eV": 4.03}, "fit": "3 cells of Nb₂Se(100) on 2 of SrSnO₃(001), with [011] along [110], in 92.4 Å² and 212 atoms; the film is strained by +0.3% and −3.7% in the plane and +1.3% along its normal", "values": {"electron_barrier_eV": -0.24, "hole_barrier_eV": 3.81, "work_of_separation_J_per_m2": 2.58, "shortest_distance_across_A": 2.03, "interface_dipole_eV": -0.1}, "standard_errors": {"electron_barrier_eV": 0.24, "hole_barrier_eV": 0.24, "interface_dipole_eV": 0.24}, "definitions": {"electron_barrier_eV": "The substrate's conduction edge less the Fermi level.", "hole_barrier_eV": "The Fermi level less the substrate's valence edge.", "work_of_separation_J_per_m2": "The energy to part the interface into two relaxed slabs, with the film still strained.", "shortest_distance_across_A": "The shortest distance between an atom of the substrate and one of the film.", "interface_dipole_eV": "How far joining raises the film's levels against the substrate's, from where a common vacuum level puts them.", "standard_errors": "Rough allowances for tied endings, a field in a slab, charge in r²SCAN's bands or a semimetal's gap on the k-mesh. They aren't statistical, and leave out the method's own error."}, "search": ["the learned potential PET-MAD, with D3's dispersion, relaxed 48 placings of 2 pairs of endings, and has a work of separation of 2.96 J/m² for this one", "SrSnO₃ ends, before relaxing and in one cell of its face, in O, O at 0.4 Å, O at 1.2 Å, Sr₂Sn₂ at 1.6 Å (the cut goes through a plane of O₂, and leaves it partly filled, with O)", "Nb₂Se ends, before relaxing and in one cell of its face, in Nb₂Se, Se at 0.9 Å, Nb at 2.0 Å, Nb₂ at 2.4 Å"], "other_endings": ["in the same DFT with SrSnO₃ ending in O₂, O at 0.9 Å, Sr₂Sn₂ at 1.2 Å, O at 1.6 Å, which ranks 0.17 J/m² behind: electron barrier 0.10 eV, hole barrier 3.47 eV, dipole −0.02 eV and work of separation 2.26 J/m², with a bare ionisation energy of 7.52 eV for SrSnO₃ and Nb–O nearest across (its joined cell's furthest atom, of O, moved 2.91 Å; less sure, for charge in r²SCAN's own bands, a rearranged joined cell and the start of a reaction or of mixing)"], "bonding": "shortest distance across 2.03 Å (Nb–O, the film's atom first); contacts within 1.17 times their covalent radii and 0.7 Å of both atoms' shortest: Nb–O 13.0 per nm² at 2.03–2.27 Å, Se–Sr 2.2 per nm² at 3.41–3.68 Å", "structure": {"cell_A": [[5.719, 8.081, 0.0], [-5.719, 8.081, 0.0], [0.0, 0.0, 48.0]], "symbols": "O O O Sr Sn Sn Sr O O O O O O Sr Sn Sn Sr O O O O O O Sr Sn Sn Sr O O O O O O Sr Sn Sn Sr O O O O O O Sr Sn Sn Sr O O O O O O Sr Sn Sn Sr O O O O O O Sr Sn Sn Sr O O O O O O Sr Sn Sn Sr O O O O O O Sr Sn Sn Sr O O O O O O Sr Sn Sn Sr O O O O O O Sr Sn Sn Sr O O O O O O Sr Sn Sn Sr O O O O O O Sr Sn Sn Sr O O O O O O Sr Sn Sn Sr O O O Se Nb Nb Se Nb Nb Nb Nb Se Nb Nb Se Se Nb Nb Se Nb Nb Nb Nb Se Nb Nb Se Se Nb Nb Se Nb Nb Nb Nb Se Nb Nb Se Se Nb Nb Se Nb Nb Nb Nb Se Nb Nb Se Se Nb Nb Se Nb Nb Nb Nb Se Nb Nb Se Se Nb Nb Se Nb Nb Nb Nb Se Nb Nb Se", "substrate_atoms": 140, "positions_from_the_learned_potential_A": [[-1.84, 12.23, 7.33], [1.74, 7.95, 7.43], [0.17, 2.07, 8.09], [2.86, 6.08, 8.42], [-0.28, 4.01, 8.52], [-5.55, 8.14, 8.56], [-2.95, 10.17, 8.23], [-0.12, 14.14, 8.76], [-1.65, 8.35, 9.54], [-1.5, 11.61, 10.0], [-4.57, 8.27, 10.3], [1.37, 3.89, 9.83], [2.86, 6.06, 10.95], [-0.07, 10.13, 11.37], [2.85, 4.03, 11.35], [-2.84, 8.09, 11.33], [0.14, 6.07, 11.37], [-2.91, 10.09, 11.76], [4.47, 7.8, 12.59], [-1.24, 12.4, 12.59], [1.62, 7.8, 12.97], [1.62, 4.32, 12.97], [0.07, 2.02, 13.83], [3.01, 6.06, 14.18], [0.0, 4.04, 14.21], [0.0, 0.0, 14.21], [-3.01, 10.1, 14.24], [-0.07, 14.14, 14.59], [-1.62, 8.36, 15.45], [-1.62, 11.84, 15.45], [-4.47, 8.36, 15.83], [1.24, 3.76, 15.83], [2.79, 6.06, 16.69], [-0.15, 10.1, 17.04], [2.86, 4.04, 17.07], [-2.86, 8.08, 17.07], [0.15, 6.06, 17.1], [-2.79, 10.1, 17.45], [4.47, 7.8, 18.31], [-1.24, 12.4, 18.31], [1.62, 7.8, 18.69], [1.62, 4.32, 18.69], [0.07, 2.02, 19.55], [3.01, 6.06, 19.9], [0.0, 4.04, 19.93], [0.0, 0.0, 19.93], [-3.01, 10.1, 19.96], [-0.07, 14.14, 20.31], [-1.62, 8.36, 21.17], [-1.62, 11.84, 21.17], [-4.51, 8.34, 21.64], [1.24, 3.74, 21.56], [2.75, 6.05, 22.45], [-0.16, 10.11, 22.58], [2.84, 4.03, 22.79], [-2.85, 8.07, 22.8], [0.11, 5.96, 22.77], [-2.71, 10.08, 23.19], [4.46, 7.79, 24.03], [-1.31, 12.48, 24.15], [1.71, 7.88, 24.53], [1.49, 4.29, 24.36], [0.08, 1.91, 25.3], [2.81, 5.97, 25.61], [0.06, 3.94, 25.9], [-0.03, 16.06, 25.66], [-3.04, 10.07, 25.59], [-1.47, 13.42, 27.65], [-1.44, 8.84, 26.92], [2.13, 3.86, 26.99], [-1.84, 4.15, 7.33], [-3.98, 7.95, 7.43], [0.17, 10.16, 8.09], [-2.86, 6.08, 8.42], [-0.28, 12.09, 8.52], [0.16, 8.14, 8.56], [2.77, 10.17, 8.23], [-0.12, 6.06, 8.76], [4.07, 8.35, 9.54], [-1.5, 3.53, 10.0], [1.15, 8.27, 10.3], [1.37, 11.97, 9.83], [-2.86, 6.06, 10.95], [-0.07, 2.05, 11.37], [2.85, 12.11, 11.35], [2.88, 8.09, 11.33], [0.14, 14.15, 11.37], [2.81, 10.09, 11.76], [-1.24, 7.8, 12.59], [-1.24, 4.32, 12.59], [-4.1, 7.8, 12.97], [1.62, 12.4, 12.97], [0.07, 10.1, 13.83], [-2.71, 6.06, 14.18], [0.0, 12.12, 14.21], [0.0, 8.08, 14.21], [2.71, 10.1, 14.24], [-0.07, 6.06, 14.59], [4.1, 8.36, 15.45], [-1.62, 3.76, 15.45], [1.24, 8.36, 15.83], [1.24, 11.84, 15.83], [-2.93, 6.06, 16.69], [-0.15, 2.02, 17.04], [2.86, 12.12, 17.07], [2.86, 8.08, 17.07], [0.15, 14.14, 17.1], [2.93, 10.1, 17.45], [-1.24, 7.8, 18.31], [-1.24, 4.32, 18.31], [-4.1, 7.8, 18.69], [1.62, 12.4, 18.69], [0.07, 10.1, 19.55], [-2.71, 6.06, 19.9], [0.0, 12.12, 19.93], [0.0, 8.08, 19.93], [2.71, 10.1, 19.96], [-0.07, 6.06, 20.31], [4.1, 8.36, 21.17], [-1.62, 3.76, 21.17], [1.21, 8.33, 21.59], [1.22, 11.9, 21.61], [-2.9, 6.08, 22.41], [-0.16, 2.05, 22.74], [-2.84, 4.07, 22.77], [2.85, 8.07, 22.76], [0.13, 14.15, 22.73], [2.94, 10.11, 23.11], [-1.23, 7.66, 24.16], [-1.33, 4.28, 24.14], [-3.99, 7.76, 24.57], [1.72, 12.53, 24.47], [0.34, 10.17, 24.99], [-2.53, 6.07, 25.67], [0.09, 12.1, 25.6], [0.03, 8.28, 25.62], [2.92, 10.11, 25.45], [0.37, 6.62, 26.75], [2.51, 7.97, 27.56], [0.68, 10.41, 27.66], [-1.53, 9.11, 40.67], [1.1, 8.95, 40.5], [1.93, 11.57, 40.16], [-1.18, 3.31, 39.79], [-1.14, 7.36, 38.67], [-0.18, 10.05, 38.26], [0.76, 12.76, 37.96], [-2.07, 4.71, 37.67], [-2.02, 8.75, 36.62], [0.52, 8.5, 35.83], [1.47, 11.27, 35.8], [-3.54, 5.7, 35.64], [-2.79, 10.21, 33.57], [-0.18, 10.03, 33.41], [0.77, 12.8, 33.39], [-2.41, 4.47, 32.65], [-2.33, 8.53, 31.55], [0.53, 8.53, 31.16], [1.44, 11.25, 30.99], [-3.32, 5.82, 30.6], [-3.29, 9.86, 29.46], [-0.8, 9.58, 28.73], [0.19, 12.35, 28.52], [-2.85, 4.15, 28.54], [2.28, 3.73, 40.67], [-0.81, 11.65, 40.5], [0.03, 14.26, 40.16], [-3.09, 6.01, 39.79], [-3.05, 10.06, 38.67], [-2.09, 12.75, 38.26], [4.57, 7.38, 37.96], [-3.98, 7.41, 37.67], [1.79, 3.37, 36.62], [-1.38, 11.2, 35.83], [-0.43, 13.97, 35.8], [-5.45, 8.4, 35.64], [1.02, 4.82, 33.57], [-2.09, 12.72, 33.41], [4.58, 7.41, 33.39], [-4.31, 7.16, 32.63], [1.5, 3.15, 31.55], [-1.38, 11.23, 31.15], [-0.45, 13.92, 30.97], [-5.21, 8.51, 30.59], [0.49, 4.53, 29.51], [2.94, 4.25, 28.69], [4.08, 7.09, 28.69], [-4.71, 6.81, 28.62], [0.37, 6.42, 40.67], [3.0, 6.26, 40.5], [3.84, 8.88, 40.16], [-5.0, 8.7, 39.79], [0.76, 4.67, 38.67], [1.72, 7.36, 38.26], [2.66, 10.07, 37.96], [-0.16, 2.02, 37.67], [-0.11, 6.06, 36.62], [2.43, 5.81, 35.83], [3.38, 8.58, 35.8], [-1.64, 3.01, 35.64], [-0.89, 7.52, 33.57], [1.73, 7.34, 33.41], [2.67, 10.1, 33.39], [-0.49, 1.79, 32.62], [-0.44, 5.84, 31.57], [2.44, 5.85, 31.17], [3.39, 8.54, 31.02], [-1.44, 3.17, 30.6], [-1.38, 7.15, 29.5], [1.1, 6.94, 28.69], [2.21, 9.66, 28.79], [-0.88, 1.53, 28.61]], "relaxed_positions_A": [[-1.84, 12.23, 7.33], [1.74, 7.95, 7.43], [0.17, 2.07, 8.09], [2.86, 6.08, 8.42], [-0.28, 4.01, 8.52], [-5.55, 8.14, 8.56], [-2.95, 10.17, 8.23], [-0.12, 14.14, 8.76], [-1.65, 8.35, 9.54], [-1.5, 11.61, 10.0], [-4.57, 8.27, 10.3], [1.37, 3.89, 9.83], [2.86, 6.06, 10.95], [-0.07, 10.13, 11.37], [2.85, 4.03, 11.35], [-2.84, 8.09, 11.33], [0.14, 6.07, 11.37], [-2.91, 10.09, 11.76], [4.47, 7.8, 12.59], [-1.24, 12.4, 12.59], [1.62, 7.8, 12.97], [1.62, 4.32, 12.97], [0.07, 2.02, 13.83], [3.01, 6.06, 14.18], [0.0, 4.04, 14.21], [0.0, 0.0, 14.21], [-3.01, 10.1, 14.24], [-0.07, 14.14, 14.59], [-1.62, 8.36, 15.45], [-1.62, 11.84, 15.45], [-4.47, 8.36, 15.83], [1.24, 3.76, 15.83], [2.79, 6.06, 16.69], [-0.15, 10.1, 17.04], [2.86, 4.04, 17.07], [-2.86, 8.08, 17.07], [0.15, 6.06, 17.1], [-2.79, 10.1, 17.45], [4.47, 7.8, 18.31], [-1.24, 12.4, 18.31], [1.62, 7.8, 18.69], [1.62, 4.32, 18.69], [0.07, 2.02, 19.55], [3.01, 6.06, 19.9], [0.0, 4.04, 19.93], [0.0, 0.0, 19.93], [-3.01, 10.1, 19.96], [-0.07, 14.14, 20.31], [-1.62, 8.36, 21.17], [-1.62, 11.84, 21.17], [-4.5, 8.36, 21.61], [1.26, 3.73, 21.53], [2.77, 6.06, 22.41], [-0.17, 10.1, 22.6], [2.84, 4.04, 22.8], [-2.85, 8.06, 22.81], [0.11, 5.95, 22.82], [-2.73, 10.08, 23.18], [4.46, 7.85, 24.02], [-1.31, 12.46, 24.11], [1.68, 7.82, 24.46], [1.47, 4.31, 24.33], [0.16, 1.91, 25.36], [2.8, 5.98, 25.64], [0.14, 3.95, 26.03], [-0.0, 16.06, 25.66], [-2.98, 10.09, 25.63], [-1.46, 13.45, 27.6], [-1.44, 8.78, 26.89], [2.1, 3.89, 26.95], [-1.84, 4.15, 7.33], [-3.98, 7.95, 7.43], [0.17, 10.16, 8.09], [-2.86, 6.08, 8.42], [-0.28, 12.09, 8.52], [0.16, 8.14, 8.56], [2.77, 10.17, 8.23], [-0.12, 6.06, 8.76], [4.07, 8.35, 9.54], [-1.5, 3.53, 10.0], [1.15, 8.27, 10.3], [1.37, 11.97, 9.83], [-2.86, 6.06, 10.95], [-0.07, 2.05, 11.37], [2.85, 12.11, 11.35], [2.88, 8.09, 11.33], [0.14, 14.15, 11.37], [2.81, 10.09, 11.76], [-1.24, 7.8, 12.59], [-1.24, 4.32, 12.59], [-4.1, 7.8, 12.97], [1.62, 12.4, 12.97], [0.07, 10.1, 13.83], [-2.71, 6.06, 14.18], [0.0, 12.12, 14.21], [0.0, 8.08, 14.21], [2.71, 10.1, 14.24], [-0.07, 6.06, 14.59], [4.1, 8.36, 15.45], [-1.62, 3.76, 15.45], [1.24, 8.36, 15.83], [1.24, 11.84, 15.83], [-2.93, 6.06, 16.69], [-0.15, 2.02, 17.04], [2.86, 12.12, 17.07], [2.86, 8.08, 17.07], [0.15, 14.14, 17.1], [2.93, 10.1, 17.45], [-1.24, 7.8, 18.31], [-1.24, 4.32, 18.31], [-4.1, 7.8, 18.69], [1.62, 12.4, 18.69], [0.07, 10.1, 19.55], [-2.71, 6.06, 19.9], [0.0, 12.12, 19.93], [0.0, 8.08, 19.93], [2.71, 10.1, 19.96], [-0.07, 6.06, 20.31], [4.1, 8.36, 21.17], [-1.62, 3.76, 21.17], [1.23, 8.35, 21.54], [1.23, 11.88, 21.57], [-2.93, 6.09, 22.35], [-0.14, 2.08, 22.82], [-2.85, 4.08, 22.79], [2.85, 8.07, 22.76], [0.13, 14.16, 22.76], [2.93, 10.11, 23.1], [-1.23, 7.66, 24.13], [-1.35, 4.28, 24.11], [-3.99, 7.73, 24.53], [1.67, 12.55, 24.44], [0.35, 10.12, 24.96], [-2.5, 6.05, 25.73], [0.06, 12.05, 25.6], [0.03, 8.25, 25.63], [2.94, 10.11, 25.48], [0.38, 6.57, 26.68], [2.51, 7.95, 27.53], [0.73, 10.39, 27.59], [-1.56, 9.09, 40.65], [1.07, 8.93, 40.48], [1.91, 11.55, 40.14], [-1.21, 3.29, 39.77], [-1.17, 7.34, 38.65], [-0.21, 10.03, 38.24], [0.73, 12.74, 37.94], [-2.1, 4.69, 37.64], [-2.04, 8.73, 36.6], [0.5, 8.48, 35.81], [1.45, 11.25, 35.78], [-3.57, 5.68, 35.62], [-2.82, 10.19, 33.55], [-0.21, 10.01, 33.39], [0.74, 12.77, 33.37], [-2.42, 4.45, 32.64], [-2.34, 8.51, 31.52], [0.52, 8.52, 31.14], [1.41, 11.23, 30.96], [-3.32, 5.82, 30.59], [-3.29, 9.86, 29.44], [-0.77, 9.63, 28.76], [0.15, 12.32, 28.48], [-2.88, 4.12, 28.52], [2.25, 3.7, 40.65], [-0.84, 11.62, 40.48], [0.0, 14.24, 40.14], [-3.12, 5.98, 39.77], [-3.08, 10.03, 38.65], [-2.11, 12.72, 38.24], [4.54, 7.35, 37.94], [-4.0, 7.38, 37.64], [1.77, 3.34, 36.6], [-1.41, 11.17, 35.81], [-0.46, 13.94, 35.78], [-5.48, 8.38, 35.62], [1.0, 4.8, 33.55], [-2.11, 12.7, 33.39], [4.55, 7.39, 33.37], [-4.32, 7.14, 32.62], [1.47, 3.13, 31.52], [-1.38, 11.22, 31.14], [-0.46, 13.89, 30.94], [-5.22, 8.51, 30.58], [0.5, 4.52, 29.48], [3.0, 4.24, 28.74], [4.06, 7.07, 28.69], [-4.72, 6.78, 28.62], [0.35, 6.4, 40.65], [2.98, 6.24, 40.48], [3.81, 8.85, 40.14], [-5.02, 8.68, 39.77], [0.74, 4.64, 38.65], [1.7, 7.34, 38.24], [2.64, 10.05, 37.94], [-0.19, 2.0, 37.64], [-0.14, 6.04, 36.6], [2.4, 5.79, 35.81], [3.35, 8.56, 35.78], [-1.66, 2.99, 35.62], [-0.91, 7.49, 33.55], [1.7, 7.31, 33.39], [2.65, 10.08, 33.37], [-0.5, 1.76, 32.62], [-0.45, 5.83, 31.54], [2.43, 5.83, 31.14], [3.35, 8.5, 31.0], [-1.42, 3.14, 30.59], [-1.37, 7.17, 29.47], [1.14, 6.96, 28.78], [2.21, 9.65, 28.77], [-0.9, 1.52, 28.6]], "largest_force_eV_per_A": 0.074}, "notes_on_the_results": {"warnings": ["SrSnO₃'s bare levels, and so the dipole, are those of its partly filled plane, and may be far from a real surface's. So may the line-up, where the crystals hardly bond.", "The Fermi level has reached r²SCAN's own conduction band, whose carriers hold it back, so the barriers are less sure. The edges are read just behind the relaxed atoms.", "A negative barrier's size isn't reliable, since the edges were corrected after the charge had settled, and the k-mesh misses the band's extremum. It means that there is little or no barrier, and that the other is about the gap.", "The joined cell has rearranged, moving an atom of O in SrSnO₃ by 2.2 Å, and another search could end elsewhere.", "The crystals have begun to react or mix, and the values include that. These atoms have lost at least half of their shortest bonds to their own crystal, and are bonded to the other: 4 O of SrSnO₃ (from Sn to Nb)."]}, "run_times": ["structure search with the learned potential PET-MAD and D3 (212 atoms): 673 s on 16 vCPUs (AMD EPYC).", "r²SCAN+rVV10 potentials and edges of a bulk crystal in our DFT code (20 atoms): 15 s on 16 vCPUs (AMD EPYC).", "HSE06 band edges of a bulk crystal in our DFT code (20 atoms): 12 s on 60 vCPUs (AMD EPYC).", "r²SCAN+rVV10 relaxation of a slab in our DFT code, 5 runs (72 to 212 atoms): 70 to 1,554 s each on 16 vCPUs (Intel Xeon).", "r²SCAN+rVV10 single point of a slab in our DFT code, 2 runs (212 atoms): 386 to 446 s each on 60 vCPUs (AMD EPYC, Intel Xeon).", "r²SCAN+rVV10 single point of a slab in our DFT code, 3 runs (72 to 140 atoms): 68 to 332 s each on 16 vCPUs (Intel Xeon)."]}